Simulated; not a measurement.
{"material": "C2/m NbAs₂(20-1) on R3m InGaZnO₄(11-20)", "family": "metals on semiconductors and insulators", "design": {"substrate": "InGaZnO4", "film": "NbAs2", "fit": 1}, "method": "One abrupt interface between two stoichiometric slabs in vacuum, at 0 K, with the film strained to the substrate. Indices are on the axes of each space group's standard setting. Each crystal was relaxed beforehand in r²SCAN+rVV10 in VASP. The learned potential PET-MAD ranked its faces and endings, and with D3 chose the arrangement, and but for magnetic metals and some other magnets set the film's thinning and inner displacements and each slab's far face, which DFT holds as they are. r²SCAN+rVV10 in our DFT code (PAW, 480 eV, dipole correction) relaxed up to 6 Å on each side of the interface, and the same atoms of each slab alone, for up to three pairs of endings. The values are those of the pair with the highest work of separation less the cost of its two cuts, which is the potential's less what the bare slabs gain in DFT. Band edges are those of the unstrained bulk crystals in HSE06, plus any spin–orbit shift from r²SCAN in VASP, lined up by the atoms' potentials in each slab's middle, and followed to the interface along any field there.", "check_against_measurements": {"summary": "The barriers were compared with published measurements on 249 pairs, whatever face was measured and with a pair's two barriers related by its measured gap, and were 0.45 eV off for electrons and 0.53 for holes (root mean square), with the largest misses on wide gaps. Their differences between two substrates under one metal beat predicting none, though for electrons only narrowly without the gaps of over 5 eV, but those between two metals on one substrate didn't: they were 0.44 eV off against 0.38, though 70% of those measured at 0.2 eV or more had the right sign. The works were compared with those of 62 pairs, mostly from liquid drops on ceramics or glass and then raised by 28% (the median by which the solid metals' calculated surface energies exceed their liquids' measured surface tensions), and were 0.76 J/m² too high on average, most of all on nitrides, SiC and diamond, and their differences were worse than predicting none (1.04 against 0.54 J/m²). The dipole is unchecked. Where two metals' barriers were calculated to differ by 0.65 eV or more, the measured difference was typically a third of that, so a ranking of metals is the calculation's, and may not hold in real contacts. The 25 electron barriers that were calculated at 0.6 eV or less, with 1.5 eV or more for holes, were 0.5 eV too low on average. About a fifth of the library was added after this comparison: most of its magnets, ordered alloys and semimetals, every crystal of over 24 atoms, and those with Pr, Nd or a noble gas. Eleven electron barriers with those metals, seven of them Cr's, were then 0.77 eV off, or 0.43 without Cr on BN, which was 2.2 eV too low. Three more were stopped unfinished.", "properties": {"electron barrier": {"bar": "missed, with an error in a change of substrate of 0.63 eV, against a bar of 0.40 and 1.31 for predicting no change", "least_change_taken_as_resolved": "0.65 eV"}, "hole barrier": {"bar": "missed, with an error in a change of substrate of 0.80 eV, against a bar of 0.40 and 1.71 for predicting no change", "least_change_taken_as_resolved": "0.8 eV"}}, "failed": {"a barrier's change between two metals on one substrate": "an error of 0.44 eV, against a bar of 0.40 and 0.38 for predicting no change", "work of separation": "an error in a change of 1.04 J/m², against a bar of 0.45 and 0.54 for predicting no change"}}, "known_limit": "Against measurements of liquid metals on crystals with a gap, this method's works of separation did worse than predicting no change. They are those of ideal, clean faces, and can be many times the measured ones, above all on diamond, SiC and nitrides. Our DFT code often warns that a k-mesh, which is shifted off Γ, lacks the crystal's symmetry. For 107 bulk crystals with that warning, the HSE06 gaps were within 0.1 eV of VASP's. Its effect on the slabs is untested.", "warnings": ["InGaZnO₄ is a small ordered cell, which stands for a crystal whose mixed atoms are usually disordered. Its gap and band edges may differ from a random one's by a few tenths of an eV.", "Nothing tests how far the two crystals would react in time, or whether this interface could be grown. Other faces, endings or oxygen contents can give very different values."], "caution": "Some of these results are doubtful; see the notes after them.", "substrate": {"formula": "InGaZnO4", "space_group": "R3m", "lattice_lengths_A": [3.31, 3.31, 25.721], "face": "(11-20)", "cells_in_the_ending": 1, "outer_planes_before_relaxing": "InGaZnO₄, InGaZnO₄ at 1.7 Å", "on_the_relaxed_bare_face": "each element's outermost atom lies at a depth of 0.0 Å for O, 0.3 Å for In, 0.3 Å for Ga and 0.4 Å for Zn", "hse06_gap_eV": 2.99, "r2scan_rvv10_gap_without_spin_orbit_coupling_eV": 1.71, "spin_orbit_coupling_included": true, "bare_ionisation_energy_eV": 7.15, "bare_electron_affinity_eV": 4.16}, "film": {"formula": "NbAs2", "space_group": "C2/m", "lattice_lengths_A": [9.362, 3.405, 7.82], "face": "(20-1)", "cells_in_the_ending": 1, "outer_planes_before_relaxing": "As₂, Nb at 0.8 Å, Nb at 1.9 Å, As₂ at 2.6 Å", "on_the_relaxed_bare_face": "each element's outermost atom lies at a depth of 0.0 Å for As and 0.9 Å for Nb", "note": "The lattice lengths are the unstrained crystal's, and the bare levels the strained film's.", "bare_work_function_eV": 4.99}, "fit": "6 cells of NbAs₂(20-1) on 3 of InGaZnO₄(11-20), with [1-32] along [1-10-1], in 147.5 Å² and 339 atoms; the film is strained by +2.7% and +2.5% in the plane and −1.1% along its normal", "values": {"electron_barrier_eV": 0.18, "hole_barrier_eV": 2.81, "work_of_separation_J_per_m2": 0.99, "shortest_distance_across_A": 1.83, "interface_dipole_eV": 0.65}, "standard_errors": {"electron_barrier_eV": 0.2, "hole_barrier_eV": 0.2, "interface_dipole_eV": 0.2}, "definitions": {"electron_barrier_eV": "The substrate's conduction edge less the Fermi level.", "hole_barrier_eV": "The Fermi level less the substrate's valence edge.", "work_of_separation_J_per_m2": "The energy to part the interface into two relaxed slabs, with the film still strained.", "shortest_distance_across_A": "The shortest distance between an atom of the substrate and one of the film.", "interface_dipole_eV": "How far joining raises the film's levels against the substrate's, from where a common vacuum level puts them.", "standard_errors": "Rough allowances for tied endings, a field in a slab, charge in r²SCAN's bands or a semimetal's gap on the k-mesh. They aren't statistical, and leave out the method's own error."}, "search": ["the learned potential PET-MAD, with D3's dispersion, relaxed 32 placings, and has a work of separation of 1.16 J/m² for this one", "InGaZnO₄ ends, before relaxing and in one cell of its face, in InGaZnO₄, InGaZnO₄ at 1.7 Å", "NbAs₂ ends, before relaxing and in one cell of its face, in As₂, Nb at 0.8 Å, Nb at 1.9 Å, As₂ at 2.6 Å"], "other_endings": [], "bonding": "shortest distance across 1.83 Å (As–O, the film's atom first); contacts within 1.17 times their covalent radii and 0.7 Å of both atoms' shortest: As–O 2.7 per nm² at 1.83–2.00 Å, Nb–O 2.0 per nm² at 1.96–2.63 Å, As–Ga 1.4 per nm² at 2.34–2.36 Å, As–Zn 1.4 per nm² at 2.46–2.63 Å, As–In 2.7 per nm² at 2.59–2.97 Å, Nb–Ga 0.7 per nm² at 2.75 Å, Nb–In 0.7 per nm² at 3.15 Å", "structure": {"cell_A": [[1.911, 8.574, 0.0], [-17.199, 0.0, 0.0], [0.0, 0.0, 44.8]], "symbols": "Zn In Ga O O O O Zn In Ga O O O O Zn In Ga O O O O Zn In Ga O O O O Zn In Ga O O O O Zn In Ga O O O O Zn In Ga O O O O Zn In Ga O O O O Zn In Ga O O O O Zn In Ga O O O O Zn In Ga O O O O Zn In Ga O O O O Zn In Ga O O O O Zn In Ga O O O O Zn In Ga O O O O Zn In Ga O O O O Zn In Ga O O O O Zn In Ga O O O O Zn In Ga O O O O Zn In Ga O O O O Zn In Ga O O O O Zn In Ga O O O O Zn In Ga O O O O Zn In Ga O O O O Zn In Ga O O O O Zn In Ga O O O O Zn In Ga O O O O Zn In Ga O O O O Zn In Ga O O O O Zn In Ga O O O O Zn In Ga O O O O Zn In Ga O O O O Zn In Ga O O O O As As Nb Nb As As As As Nb Nb As As As As Nb Nb As As As As Nb Nb As As As As Nb Nb As As As As Nb Nb As As As As Nb Nb As As As As Nb Nb As As As As Nb Nb As As As As Nb Nb As As As As Nb Nb As As As As Nb Nb As As As As Nb Nb As As As As Nb Nb As As As As Nb Nb As As As As Nb Nb As As As As Nb Nb As As As As Nb Nb As As", "substrate_atoms": 231, "positions_from_the_learned_potential_A": [[-5.37, 0.28, 7.57], [-9.53, 3.44, 7.46], [-7.84, 6.02, 7.48], [-9.68, 5.73, 7.35], [-7.63, 7.83, 7.24], [-7.58, 4.18, 7.21], [-5.42, 2.14, 7.32], [-6.64, 8.57, 8.86], [-6.66, 3.05, 8.88], [-4.81, 6.09, 8.96], [-6.7, 6.1, 9.02], [-4.71, 8.07, 8.84], [-10.59, 4.14, 9.19], [-8.55, 2.0, 8.88], [-3.8, 8.55, 10.63], [-9.55, 2.96, 10.63], [-7.65, 6.05, 10.64], [-9.55, 6.18, 10.61], [-7.6, 8.07, 10.57], [-7.68, 4.1, 10.6], [-5.75, 1.94, 10.61], [-8.6, 0.01, 12.26], [-6.69, 3.03, 12.26], [-4.78, 6.06, 12.26], [-6.69, 6.07, 12.26], [-4.78, 8.02, 12.26], [-10.51, 4.11, 12.26], [-8.6, 1.97, 12.26], [-5.73, 0.01, 13.92], [-9.55, 3.03, 13.92], [-7.64, 6.06, 13.92], [-9.55, 6.07, 13.92], [-7.64, 8.02, 13.92], [-7.64, 4.11, 13.92], [-5.73, 1.97, 13.92], [-8.6, 0.01, 15.57], [-6.69, 3.03, 15.57], [-4.78, 6.06, 15.57], [-6.69, 6.07, 15.57], [-4.78, 8.02, 15.57], [-10.51, 4.11, 15.57], [-8.6, 1.97, 15.57], [-5.73, 0.01, 17.23], [-9.55, 3.03, 17.23], [-7.64, 6.06, 17.23], [-9.55, 6.07, 17.23], [-7.64, 8.02, 17.23], [-7.64, 4.11, 17.23], [-5.73, 1.97, 17.23], [-8.6, 0.01, 18.88], [-6.69, 3.03, 18.88], [-4.78, 6.06, 18.88], [-6.69, 6.07, 18.88], [-4.78, 8.02, 18.88], [-10.51, 4.11, 18.88], [-8.6, 1.97, 18.88], [-5.65, 0.02, 20.41], [-9.55, 3.11, 20.51], [-7.63, 6.04, 20.56], [-9.57, 5.97, 20.54], [-7.67, 7.98, 20.53], [-7.59, 4.11, 20.53], [-5.64, 1.97, 20.49], [-6.61, 8.46, 22.14], [-6.62, 2.88, 22.09], [-4.73, 6.1, 22.15], [-6.62, 6.25, 22.26], [-4.7, 8.12, 22.04], [-10.52, 3.99, 22.35], [-8.55, 1.84, 21.93], [-3.47, 8.42, 23.52], [-9.39, 2.63, 23.68], [-7.49, 5.68, 23.92], [-9.2, 6.36, 23.54], [-9.2, 0.24, 24.08], [-7.69, 3.94, 23.42], [-5.65, 1.75, 23.95], [-16.83, 0.28, 7.57], [-3.8, 3.44, 7.46], [-2.1, 6.02, 7.48], [-3.95, 5.73, 7.35], [-1.9, 7.83, 7.24], [-1.84, 4.18, 7.21], [0.31, 2.14, 7.32], [-0.9, 8.57, 8.86], [-0.93, 3.05, 8.88], [0.92, 6.09, 8.96], [-0.96, 6.1, 9.02], [1.03, 8.07, 8.84], [-4.85, 4.14, 9.19], [-2.82, 2.0, 8.88], [-15.27, 8.55, 10.63], [-3.82, 2.96, 10.63], [-1.92, 6.05, 10.64], [-3.82, 6.18, 10.61], [-1.86, 8.07, 10.57], [-1.95, 4.1, 10.6], [-0.02, 1.94, 10.61], [-2.87, 0.01, 12.26], [-0.96, 3.03, 12.26], [0.96, 6.06, 12.26], [-0.96, 6.07, 12.26], [0.96, 8.02, 12.26], [-4.78, 4.11, 12.26], [-2.87, 1.97, 12.26], [-0.0, 0.01, 13.92], [-3.82, 3.03, 13.92], [-1.91, 6.06, 13.92], [-3.82, 6.07, 13.92], [-1.91, 8.02, 13.92], [-1.91, 4.11, 13.92], [0.0, 1.97, 13.92], [-2.87, 0.01, 15.57], [-0.96, 3.03, 15.57], [0.96, 6.06, 15.57], [-0.96, 6.07, 15.57], [0.96, 8.02, 15.57], [-4.78, 4.11, 15.57], [-2.87, 1.97, 15.57], [-0.0, 0.01, 17.23], [-3.82, 3.03, 17.23], [-1.91, 6.06, 17.23], [-3.82, 6.07, 17.23], [-1.91, 8.02, 17.23], [-1.91, 4.11, 17.23], [0.0, 1.97, 17.23], [-2.87, 0.01, 18.88], [-0.96, 3.03, 18.88], [0.96, 6.06, 18.88], [-0.96, 6.07, 18.88], [0.96, 8.02, 18.88], [-4.78, 4.11, 18.88], [-2.87, 1.97, 18.88], [-15.23, 8.56, 20.47], [-3.77, 3.11, 20.52], [-1.88, 6.04, 20.54], [-3.79, 6.02, 20.51], [-1.87, 8.01, 20.57], [-1.84, 4.1, 20.59], [0.03, 1.95, 20.55], [-0.88, 8.56, 22.22], [-0.97, 2.81, 22.24], [1.0, 6.06, 22.15], [-0.91, 6.24, 22.24], [1.0, 8.1, 22.12], [-4.79, 4.13, 22.21], [-2.96, 1.93, 22.18], [-15.07, 8.37, 23.7], [-3.9, 3.06, 23.85], [-1.88, 5.73, 23.74], [-3.6, 6.44, 23.6], [-1.52, 8.55, 24.3], [-1.97, 3.94, 23.65], [0.03, 1.79, 24.07], [-11.1, 0.28, 7.57], [-15.26, 3.44, 7.46], [-13.57, 6.02, 7.48], [-15.42, 5.73, 7.35], [-13.36, 7.83, 7.24], [-13.31, 4.18, 7.21], [-11.15, 2.14, 7.32], [-12.37, 8.57, 8.86], [-12.4, 3.05, 8.88], [-10.54, 6.09, 8.96], [-12.43, 6.1, 9.02], [-10.44, 8.07, 8.84], [0.88, 4.14, 9.19], [-14.29, 2.0, 8.88], [-9.53, 8.55, 10.63], [-15.29, 2.96, 10.63], [-13.38, 6.05, 10.64], [-15.28, 6.18, 10.61], [-13.33, 8.07, 10.57], [-13.41, 4.1, 10.6], [-11.49, 1.94, 10.61], [-14.33, 0.01, 12.26], [-12.42, 3.03, 12.26], [-10.51, 6.06, 12.26], [-12.42, 6.07, 12.26], [-10.51, 8.02, 12.26], [-16.24, 4.11, 12.26], [-14.33, 1.97, 12.26], [-11.47, 0.01, 13.92], [-15.29, 3.03, 13.92], [-13.38, 6.06, 13.92], [-15.29, 6.07, 13.92], [-13.38, 8.02, 13.92], [-13.38, 4.11, 13.92], [-11.47, 1.97, 13.92], [-14.33, 0.01, 15.57], [-12.42, 3.03, 15.57], [-10.51, 6.06, 15.57], [-12.42, 6.07, 15.57], [-10.51, 8.02, 15.57], [-16.24, 4.11, 15.57], [-14.33, 1.97, 15.57], [-11.47, 0.01, 17.23], [-15.29, 3.03, 17.23], [-13.38, 6.06, 17.23], [-15.29, 6.07, 17.23], [-13.38, 8.02, 17.23], [-13.38, 4.11, 17.23], [-11.47, 1.97, 17.23], [-14.33, 0.01, 18.88], [-12.42, 3.03, 18.88], [-10.51, 6.06, 18.88], [-12.42, 6.07, 18.88], [-10.51, 8.02, 18.88], [-16.24, 4.11, 18.88], [-14.33, 1.97, 18.88], [-11.46, 0.02, 20.5], [-15.28, 3.08, 20.52], [-13.34, 6.04, 20.56], [-15.26, 6.04, 20.5], [-13.33, 8.0, 20.6], [-13.34, 4.1, 20.62], [-11.47, 1.99, 20.58], [-14.25, 0.01, 22.22], [-12.42, 2.93, 22.27], [-10.43, 6.0, 22.22], [-12.34, 6.05, 22.26], [-10.48, 8.08, 22.15], [0.87, 4.09, 22.2], [-14.38, 1.98, 22.17], [-9.3, 8.34, 23.73], [-15.42, 2.98, 23.78], [-13.32, 5.69, 23.82], [-14.99, 6.28, 23.5], [-13.07, 8.4, 24.1], [-13.46, 3.8, 24.0], [-11.42, 1.76, 24.01], [-1.88, 6.12, 37.59], [-0.32, 2.64, 37.35], [-2.71, 3.69, 36.8], [-16.62, 0.61, 35.77], [-1.83, 1.73, 35.21], [-1.47, 5.19, 34.93], [-3.78, 6.09, 33.06], [-2.14, 2.43, 32.83], [-1.36, 4.96, 32.25], [-1.27, 0.46, 31.18], [-0.49, 2.99, 30.59], [-3.3, 5.02, 30.39], [-1.17, 0.24, 28.39], [-0.76, 3.67, 28.26], [-3.25, 4.73, 27.74], [0.02, 1.77, 26.46], [-2.46, 2.75, 26.14], [-1.95, 6.16, 26.02], [-5.07, 4.7, 37.59], [-3.51, 1.21, 37.35], [-5.89, 2.26, 36.8], [-0.7, 7.76, 35.77], [-5.02, 0.3, 35.21], [-4.65, 3.76, 34.93], [-6.96, 4.66, 33.06], [-5.33, 1.0, 32.83], [-4.55, 3.53, 32.25], [-2.54, 7.6, 31.18], [-3.67, 1.56, 30.59], [-6.49, 3.6, 30.37], [-2.47, 7.32, 28.48], [-4.01, 2.14, 28.13], [-6.42, 3.31, 27.64], [-3.28, 0.18, 26.22], [-5.73, 1.33, 25.94], [-5.19, 4.84, 25.77], [-8.25, 3.27, 37.59], [-4.78, 8.36, 37.35], [-9.08, 0.83, 36.8], [-3.88, 6.33, 35.77], [-6.29, 7.44, 35.21], [-7.84, 2.34, 34.93], [-10.15, 3.23, 33.06], [-6.6, 8.14, 32.83], [-7.73, 2.1, 32.25], [-5.73, 6.17, 31.18], [-6.86, 0.13, 30.59], [-9.69, 2.16, 30.37], [-5.61, 5.89, 28.51], [-7.19, 0.75, 28.23], [-9.59, 1.87, 27.69], [-4.4, 7.32, 26.61], [-6.82, 8.47, 25.88], [-8.46, 3.48, 25.96], [-11.44, 1.84, 37.59], [-7.97, 6.93, 37.35], [-10.35, 7.98, 36.8], [-7.07, 4.9, 35.77], [-9.48, 6.01, 35.21], [-11.02, 0.91, 34.93], [-13.33, 1.8, 33.06], [-9.79, 6.71, 32.83], [-10.92, 0.67, 32.25], [-8.91, 4.75, 31.18], [-8.13, 7.28, 30.59], [-12.88, 0.77, 30.35], [-8.79, 4.47, 28.56], [-8.45, 7.95, 28.23], [-12.77, 0.53, 27.63], [-7.52, 5.95, 26.66], [-9.89, 7.06, 26.12], [-11.59, 2.21, 25.88], [-14.62, 0.41, 37.59], [-11.15, 5.5, 37.35], [-13.54, 6.55, 36.8], [-10.25, 3.47, 35.77], [-12.66, 4.58, 35.21], [-12.3, 8.05, 34.93], [-16.52, 0.38, 33.06], [-12.97, 5.28, 32.83], [-12.19, 7.82, 32.25], [-12.1, 3.32, 31.18], [-11.32, 5.85, 30.59], [-14.16, 7.92, 30.36], [-12.02, 3.1, 28.49], [-11.62, 6.62, 28.3], [-14.03, 7.71, 27.68], [-10.71, 4.61, 26.76], [-13.02, 5.78, 26.14], [-14.77, 0.64, 25.75], [1.3, 7.55, 37.59], [-14.34, 4.07, 37.35], [0.48, 5.12, 36.8], [-13.44, 2.04, 35.77], [-15.85, 3.16, 35.21], [-15.48, 6.62, 34.93], [-0.59, 7.52, 33.06], [-16.16, 3.86, 32.83], [-15.38, 6.39, 32.25], [-15.28, 1.89, 31.18], [-14.5, 4.42, 30.59], [-0.13, 6.48, 30.39], [-15.2, 1.71, 28.37], [-14.8, 5.14, 28.26], [0.0, 6.26, 27.72], [-13.92, 3.27, 26.51], [0.84, 4.28, 26.0], [1.17, 7.77, 25.9]], "relaxed_positions_A": [[-5.37, 0.28, 7.57], [-9.53, 3.44, 7.46], [-7.84, 6.02, 7.48], [-9.68, 5.73, 7.35], [-7.63, 7.83, 7.24], [-7.58, 4.18, 7.21], [-5.42, 2.14, 7.32], [-6.64, 8.57, 8.86], [-6.66, 3.05, 8.88], [-4.81, 6.09, 8.96], [-6.7, 6.1, 9.02], [-4.71, 8.07, 8.84], [-10.59, 4.14, 9.19], [-8.55, 2.0, 8.88], [-3.8, 8.55, 10.63], [-9.55, 2.96, 10.63], [-7.65, 6.05, 10.64], [-9.55, 6.18, 10.61], [-7.6, 8.07, 10.57], [-7.68, 4.1, 10.6], [-5.75, 1.94, 10.61], [-8.6, 0.01, 12.26], [-6.69, 3.03, 12.26], [-4.78, 6.06, 12.26], [-6.69, 6.07, 12.26], [-4.78, 8.02, 12.26], [-10.51, 4.11, 12.26], [-8.6, 1.97, 12.26], [-5.73, 0.01, 13.92], [-9.55, 3.03, 13.92], [-7.64, 6.06, 13.92], [-9.55, 6.07, 13.92], [-7.64, 8.02, 13.92], [-7.64, 4.11, 13.92], [-5.73, 1.97, 13.92], [-8.6, 0.01, 15.57], [-6.69, 3.03, 15.57], [-4.78, 6.06, 15.57], [-6.69, 6.07, 15.57], [-4.78, 8.02, 15.57], [-10.51, 4.11, 15.57], [-8.6, 1.97, 15.57], [-5.73, 0.01, 17.23], [-9.55, 3.03, 17.23], [-7.64, 6.06, 17.23], [-9.55, 6.07, 17.23], [-7.64, 8.02, 17.23], [-7.64, 4.11, 17.23], [-5.73, 1.97, 17.23], [-8.6, 0.01, 18.88], [-6.69, 3.03, 18.88], [-4.78, 6.06, 18.88], [-6.69, 6.07, 18.88], [-4.78, 8.02, 18.88], [-10.51, 4.11, 18.88], [-8.6, 1.97, 18.88], [-5.64, 0.02, 20.42], [-9.55, 3.1, 20.52], [-7.63, 6.04, 20.6], [-9.56, 5.97, 20.51], [-7.66, 7.98, 20.53], [-7.59, 4.11, 20.53], [-5.64, 1.98, 20.47], [-6.6, 8.45, 22.17], [-6.61, 2.87, 22.1], [-4.71, 6.09, 22.15], [-6.59, 6.24, 22.26], [-4.68, 8.13, 22.05], [-10.5, 3.97, 22.34], [-8.54, 1.84, 21.93], [-3.43, 8.4, 23.54], [-9.36, 2.63, 23.69], [-7.48, 5.68, 23.96], [-9.08, 6.37, 23.36], [-9.16, 0.28, 24.11], [-7.62, 3.91, 23.47], [-5.64, 1.73, 23.96], [-16.83, 0.28, 7.57], [-3.8, 3.44, 7.46], [-2.1, 6.02, 7.48], [-3.95, 5.73, 7.35], [-1.9, 7.83, 7.24], [-1.84, 4.18, 7.21], [0.31, 2.14, 7.32], [-0.9, 8.57, 8.86], [-0.93, 3.05, 8.88], [0.92, 6.09, 8.96], [-0.96, 6.1, 9.02], [1.03, 8.07, 8.84], [-4.85, 4.14, 9.19], [-2.82, 2.0, 8.88], [-15.27, 8.55, 10.63], [-3.82, 2.96, 10.63], [-1.92, 6.05, 10.64], [-3.82, 6.18, 10.61], [-1.86, 8.07, 10.57], [-1.95, 4.1, 10.6], [-0.02, 1.94, 10.61], [-2.87, 0.01, 12.26], [-0.96, 3.03, 12.26], [0.96, 6.06, 12.26], [-0.96, 6.07, 12.26], [0.96, 8.02, 12.26], [-4.78, 4.11, 12.26], [-2.87, 1.97, 12.26], [0.0, 0.01, 13.92], [-3.82, 3.03, 13.92], [-1.91, 6.06, 13.92], [-3.82, 6.07, 13.92], [-1.91, 8.02, 13.92], [-1.91, 4.11, 13.92], [0.0, 1.97, 13.92], [-2.87, 0.01, 15.57], [-0.96, 3.03, 15.57], [0.96, 6.06, 15.57], [-0.96, 6.07, 15.57], [0.96, 8.02, 15.57], [-4.78, 4.11, 15.57], [-2.87, 1.97, 15.57], [0.0, 0.01, 17.23], [-3.82, 3.03, 17.23], [-1.91, 6.06, 17.23], [-3.82, 6.07, 17.23], [-1.91, 8.02, 17.23], [-1.91, 4.11, 17.23], [0.0, 1.97, 17.23], [-2.87, 0.01, 18.88], [-0.96, 3.03, 18.88], [0.96, 6.06, 18.88], [-0.96, 6.07, 18.88], [0.96, 8.02, 18.88], [-4.78, 4.11, 18.88], [-2.87, 1.97, 18.88], [-15.22, 8.57, 20.47], [-3.77, 3.1, 20.53], [-1.88, 6.04, 20.56], [-3.78, 6.02, 20.5], [-1.86, 8.0, 20.57], [-1.84, 4.1, 20.58], [0.03, 1.96, 20.53], [-0.88, 8.55, 22.27], [-0.96, 2.78, 22.24], [1.01, 6.06, 22.12], [-0.9, 6.24, 22.25], [0.99, 8.1, 22.09], [-4.76, 4.11, 22.21], [-2.96, 1.91, 22.17], [-15.07, 8.35, 23.68], [-3.87, 3.04, 23.84], [-1.85, 5.71, 23.77], [-3.56, 6.43, 23.56], [-1.5, 8.58, 24.34], [-1.95, 3.93, 23.64], [0.06, 1.77, 24.05], [-11.1, 0.28, 7.57], [-15.26, 3.44, 7.46], [-13.57, 6.02, 7.48], [-15.42, 5.73, 7.35], [-13.36, 7.83, 7.24], [-13.31, 4.18, 7.21], [-11.15, 2.14, 7.32], [-12.37, 8.57, 8.86], [-12.4, 3.05, 8.88], [-10.54, 6.09, 8.96], [-12.43, 6.1, 9.02], [-10.44, 8.07, 8.84], [0.88, 4.14, 9.19], [-14.29, 2.0, 8.88], [-9.53, 8.55, 10.63], [-15.29, 2.96, 10.63], [-13.38, 6.05, 10.64], [-15.28, 6.18, 10.61], [-13.33, 8.07, 10.57], [-13.41, 4.1, 10.6], [-11.49, 1.94, 10.61], [-14.33, 0.01, 12.26], [-12.42, 3.03, 12.26], [-10.51, 6.06, 12.26], [-12.42, 6.07, 12.26], [-10.51, 8.02, 12.26], [-16.24, 4.11, 12.26], [-14.33, 1.97, 12.26], [-11.47, 0.01, 13.92], [-15.29, 3.03, 13.92], [-13.38, 6.06, 13.92], [-15.29, 6.07, 13.92], [-13.38, 8.02, 13.92], [-13.38, 4.11, 13.92], [-11.47, 1.97, 13.92], [-14.33, 0.01, 15.57], [-12.42, 3.03, 15.57], [-10.51, 6.06, 15.57], [-12.42, 6.07, 15.57], [-10.51, 8.02, 15.57], [-16.24, 4.11, 15.57], [-14.33, 1.97, 15.57], [-11.47, 0.01, 17.23], [-15.29, 3.03, 17.23], [-13.38, 6.06, 17.23], [-15.29, 6.07, 17.23], [-13.38, 8.02, 17.23], [-13.38, 4.11, 17.23], [-11.47, 1.97, 17.23], [-14.33, 0.01, 18.88], [-12.42, 3.03, 18.88], [-10.51, 6.06, 18.88], [-12.42, 6.07, 18.88], [-10.51, 8.02, 18.88], [-16.24, 4.11, 18.88], [-14.33, 1.97, 18.88], [-11.45, 0.03, 20.51], [-15.28, 3.08, 20.52], [-13.33, 6.04, 20.59], [-15.25, 6.04, 20.47], [-13.32, 7.99, 20.61], [-13.33, 4.1, 20.61], [-11.46, 1.99, 20.56], [-14.25, 0.01, 22.24], [-12.41, 2.91, 22.28], [-10.41, 5.99, 22.19], [-12.31, 6.04, 22.26], [-10.49, 8.09, 22.14], [0.87, 4.09, 22.17], [-14.37, 1.97, 22.15], [-9.33, 8.3, 23.75], [-15.41, 2.99, 23.75], [-13.29, 5.67, 23.83], [-14.9, 6.3, 23.37], [-13.02, 8.44, 24.15], [-13.44, 3.77, 24.0], [-11.42, 1.75, 24.05], [-1.91, 6.16, 37.64], [-0.35, 2.67, 37.4], [-2.73, 3.72, 36.84], [-16.65, 0.64, 35.81], [-1.86, 1.76, 35.26], [-1.49, 5.23, 34.98], [-3.8, 6.12, 33.11], [-2.17, 2.46, 32.88], [-1.39, 4.99, 32.29], [-1.29, 0.49, 31.22], [-0.51, 3.02, 30.64], [-3.34, 5.1, 30.44], [-1.16, 0.24, 28.48], [-0.77, 3.69, 28.29], [-3.26, 4.78, 27.79], [-0.0, 1.77, 26.51], [-2.45, 2.82, 26.18], [-2.0, 6.22, 26.04], [-5.09, 4.73, 37.64], [-3.53, 1.24, 37.4], [-5.92, 2.29, 36.84], [-0.72, 7.79, 35.81], [-5.04, 0.33, 35.26], [-4.68, 3.8, 34.98], [-6.99, 4.7, 33.11], [-5.35, 1.03, 32.88], [-4.57, 3.56, 32.29], [-2.57, 7.64, 31.22], [-3.7, 1.59, 30.64], [-6.53, 3.67, 30.41], [-2.46, 7.37, 28.51], [-4.02, 2.19, 28.17], [-6.43, 3.34, 27.66], [-3.22, 0.22, 26.28], [-5.71, 1.36, 25.93], [-5.18, 4.83, 25.81], [-8.28, 3.3, 37.64], [-4.81, 8.39, 37.4], [-9.1, 0.86, 36.84], [-3.91, 6.36, 35.81], [-6.32, 7.48, 35.26], [-7.86, 2.37, 34.98], [-10.17, 3.27, 33.11], [-6.63, 8.18, 32.88], [-7.76, 2.14, 32.29], [-5.75, 6.21, 31.22], [-6.88, 0.17, 30.64], [-9.72, 2.24, 30.42], [-5.66, 5.86, 28.52], [-7.23, 0.75, 28.25], [-9.62, 1.91, 27.71], [-4.42, 7.35, 26.61], [-6.88, 8.46, 25.9], [-8.51, 3.53, 25.97], [-11.46, 1.87, 37.64], [-7.99, 6.96, 37.4], [-10.38, 8.01, 36.84], [-7.09, 4.93, 35.81], [-9.5, 6.05, 35.26], [-11.05, 0.94, 34.98], [-13.36, 1.84, 33.11], [-9.81, 6.75, 32.88], [-10.94, 0.71, 32.29], [-8.94, 4.78, 31.22], [-8.16, 7.31, 30.64], [-12.92, 0.83, 30.4], [-8.82, 4.45, 28.57], [-8.5, 7.96, 28.26], [-12.79, 0.55, 27.68], [-7.59, 6.0, 26.69], [-10.0, 7.11, 26.0], [-11.61, 2.22, 25.89], [-14.65, 0.44, 37.64], [-11.18, 5.53, 37.4], [-13.56, 6.58, 36.84], [-10.28, 3.5, 35.81], [-12.69, 4.62, 35.26], [-12.32, 8.08, 34.98], [-16.54, 0.41, 33.11], [-13.0, 5.32, 32.88], [-12.22, 7.85, 32.29], [-12.12, 3.35, 31.22], [-11.34, 5.88, 30.64], [-14.19, 7.98, 30.4], [-12.02, 3.09, 28.5], [-11.61, 6.64, 28.35], [-14.07, 7.73, 27.71], [-10.75, 4.68, 26.75], [-13.08, 5.79, 26.18], [-14.78, 0.62, 25.8], [1.28, 7.59, 37.64], [-14.36, 4.1, 37.4], [0.45, 5.15, 36.84], [-13.46, 2.07, 35.81], [-15.87, 3.19, 35.26], [-15.5, 6.66, 34.98], [-0.62, 7.55, 33.11], [-16.18, 3.89, 32.88], [-15.4, 6.42, 32.29], [-15.31, 1.92, 31.22], [-14.53, 4.45, 30.64], [-0.17, 6.55, 30.42], [-15.2, 1.72, 28.43], [-14.84, 5.15, 28.28], [-0.03, 6.28, 27.73], [-13.95, 3.27, 26.53], [0.85, 4.29, 25.95], [1.19, 7.75, 25.87]], "largest_force_eV_per_A": 0.072}, "notes_on_the_results": {"warnings": ["The Fermi level has reached r²SCAN's own conduction band, whose carriers hold it back, so the barriers are less sure. The edges are read just behind the relaxed atoms.", "NbAs₂ has few states at its Fermi level, which its faces, strain or doping can therefore move, and it's calculated without spin–orbit coupling."]}, "run_times": ["structure search with the learned potential PET-MAD and D3 (339 atoms): 1,695 s on 16 vCPUs (AMD EPYC).", "r²SCAN+rVV10 potentials and edges of a bulk crystal in our DFT code (7 atoms): 7 s on 16 vCPUs (AMD EPYC).", "HSE06 band edges of a bulk crystal in our DFT code (7 atoms): 10 s on 16 vCPUs (AMD EPYC).", "r²SCAN+rVV10 relaxation of a slab in our DFT code, 3 runs (108 to 339 atoms): 220 to 2,594 s each on 16 vCPUs (AMD EPYC).", "r²SCAN+rVV10 single point of a slab in our DFT code (339 atoms): 700 s on 60 vCPUs (Intel Xeon).", "r²SCAN+rVV10 single point of a slab in our DFT code, 2 runs (108 to 231 atoms): 178 to 470 s each on 16 vCPUs (AMD EPYC, Intel Xeon)."]}